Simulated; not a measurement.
{"material": "Ia-3 La₂O₃(110) on P-3m1 MgBr₂(0001)", "family": "junctions of semiconductors and insulators", "design": {"substrate": "MgBr2", "film": "La2O3 Ia-3", "fit": 1}, "method": "One abrupt interface between two stoichiometric slabs in vacuum, at 0 K, with the film strained to the substrate. Indices are on the axes of each space group's standard setting. Each crystal was relaxed beforehand in r²SCAN+rVV10 in VASP. The learned potential PET-MAD ranked its faces and endings, and with D3 chose the arrangement, and but for magnetic metals and some other magnets set the film's thinning and inner displacements and each slab's far face, which DFT holds as they are. r²SCAN+rVV10 in our DFT code (PAW, 480 eV, dipole correction) relaxed up to 6 Å on each side of the interface, and the same atoms of each slab alone, for up to three pairs of endings. The values are those of the pair with the highest work of separation less the cost of its two cuts, which is the potential's less what the bare slabs gain in DFT. Band edges are those of the unstrained bulk crystals in HSE06, plus any spin–orbit shift from r²SCAN in VASP, lined up by the atoms' potentials in each slab's middle, and followed to the interface along any field there.", "check_against_measurements": {"summary": "The valence offsets were compared with published measurements on 103 pairs, whatever face was measured, and the conduction offsets on 40, many of them derived from measured gaps. They were 0.91 and 0.93 eV off (root mean square). Half of the valence offsets were within 0.38 eV, but 19 missed by over 1 eV, and the worst by 3.9 eV. Sorted afterwards, those with a face that is said to be made neutral by a partly filled plane, or with a warning of a field, did no better than predicting no change, and those with a gap of over 6 eV were about 1.2 eV off. The work and the dipole are unchecked. About a fifth of the library was added after this comparison: most of its magnets, ordered alloys and semimetals, every crystal of over 24 atoms, and those with Pr, Nd or a noble gas.", "properties": {"valence offset": {"bar": "missed, with a mean error in a change of 0.92 eV, against a bar of 0.35 and 1.76 for predicting no change", "least_change_taken_as_resolved": "0.95 eV"}, "conduction offset": {"bar": "missed, with a mean error in a change of 0.70 eV, against a bar of 0.35 and 1.42 for predicting no change", "least_change_taken_as_resolved": "0.95 eV"}}}, "warnings": ["Only those faces of La₂O₃ that have small cells were tried, so it may have one of lower energy.", "Nothing tests how far the two crystals would react in time, or whether this interface could be grown. Other faces, endings or oxygen contents can give very different values."], "substrate": {"formula": "MgBr2", "space_group": "P-3m1", "lattice_lengths_A": [3.824, 3.824, 6.25], "face": "(0001)", "cells_in_the_ending": 1, "outer_planes_before_relaxing": "Br, Mg at 1.5 Å, Br at 3.0 Å", "on_the_relaxed_bare_face": "each element's outermost atom lies at a depth of 0.0 Å for Br and 1.5 Å for Mg", "hse06_gap_eV": 5.46, "r2scan_rvv10_gap_without_spin_orbit_coupling_eV": 5.14, "spin_orbit_coupling_included": true, "bare_ionisation_energy_eV": 7.86, "bare_electron_affinity_eV": 2.4}, "film": {"formula": "La2O3", "space_group": "Ia-3", "lattice_lengths_A": [11.335, 11.335, 11.335], "face": "(110)", "cells_in_the_ending": 1, "outer_planes_before_relaxing": "LaO₃, La₃O₃ at 0.4 Å, La₃O₄ at 2.2 Å, LaO₂ at 2.5 Å", "on_the_relaxed_bare_face": "each element's outermost atom lies at a depth of 0.0 Å for O and 0.1 Å for La", "note": "The lattice lengths are the unstrained crystal's, and the bare levels the strained film's.", "hse06_gap_eV": 4.91, "r2scan_rvv10_gap_without_spin_orbit_coupling_eV": 3.78, "spin_orbit_coupling_included": true, "bare_ionisation_energy_eV": 5.25, "bare_electron_affinity_eV": 0.34}, "fit": "2 cells of La₂O₃(110) on 15 of MgBr₂(0001), with [1-11] along [5-4-10], in 189.9 Å² and 335 atoms; the film is strained by +3.3% and +1.2% in the plane and −2.1% along its normal", "values": {"valence_offset_eV": 2.69, "conduction_offset_eV": 2.14, "work_of_separation_J_per_m2": 0.24, "shortest_distance_across_A": 3.26, "interface_dipole_eV": 0.08, "alignment": "staggered (type II), with the lower conduction edge in MgBr₂ and the higher valence edge in La₂O₃"}, "standard_errors": {"valence_offset_eV": 0.05, "conduction_offset_eV": 0.05, "interface_dipole_eV": 0.01}, "definitions": {"valence_offset_eV": "The film's valence edge less the substrate's.", "conduction_offset_eV": "The film's conduction edge less the substrate's.", "work_of_separation_J_per_m2": "The energy to part the interface into two relaxed slabs, with the film still strained.", "shortest_distance_across_A": "The shortest distance between an atom of the substrate and one of the film.", "interface_dipole_eV": "How far joining raises the film's levels against the substrate's, from where a common vacuum level puts them.", "standard_errors": "Rough allowances for tied endings, a field in a slab, charge in r²SCAN's bands or a semimetal's gap on the k-mesh. They aren't statistical, and leave out the method's own error."}, "search": ["the learned potential PET-MAD, with D3's dispersion, relaxed 32 placings of 2 pairs of endings, and has a work of separation of 0.48 J/m² for this one", "MgBr₂ ends, before relaxing and in one cell of its face, in Br, Mg at 1.5 Å, Br at 3.0 Å", "La₂O₃ ends, before relaxing and in one cell of its face, in LaO₃, La₃O₃ at 0.4 Å, La₃O₄ at 2.2 Å, LaO₂ at 2.5 Å"], "other_endings": ["in the same DFT with La₂O₃ ending in La₃O₄, LaO₂ at 0.4 Å, LaO₃ at 2.0 Å, La₃O₃ at 2.4 Å, which ranks 0.00 J/m² behind: valence offset +2.79 eV, conduction offset +2.24 eV, dipole +0.06 eV and work of separation 0.25 J/m², with a bare ionisation energy of 5.12 eV for La₂O₃ and O–Br nearest across (its joined cell's furthest atom, of O, moved 0.44 Å)", "another pair of endings ties with the first, in this ranking or in the potential's alone, so its values could have come first"], "bonding": "shortest distance across 3.26 Å (O–Br, the film's atom first); contacts within 1.17 times their covalent radii and 0.7 Å of both atoms' shortest: La–Br 4.2 per nm² at 3.34–3.81 Å", "structure": {"cell_A": [[-1.912, 9.934, 0.0], [-19.118, 0.0, 0.0], [0.0, 0.0, 50.4]], "symbols": "Br Mg Br Br Mg Br Br Mg Br Br Mg Br Br Mg Br Br Mg Br Br Mg Br Br Mg Br Br Mg Br Br Mg Br Br Mg Br Br Mg Br Br Mg Br Br Mg Br Br Mg Br Br Mg Br Br Mg Br Br Mg Br Br Mg Br Br Mg Br Br Mg Br Br Mg Br Br Mg Br Br Mg Br Br Mg Br Br Mg Br Br Mg Br Br Mg Br Br Mg Br Br Mg Br Br Mg Br Br Mg Br Br Mg Br Br Mg Br Br Mg Br Br Mg Br Br Mg Br Br Mg Br Br Mg Br Br Mg Br Br Mg Br Br Mg Br Br Mg Br Br Mg Br Br Mg Br La O O O La La O O O La O La O O La La O O La O La O O O La La O O O La O La O O La La O O La O La O O O La La O O O La O La O O La La O O La O La O O O La La O O O La O La O O La La O O La O La O O O La La O O O La O La O O La La O O La O La O O O La La O O O La O La O O La La O O La O La O O O La La O O O La O La O O La La O O La O La O O O La La O O O La O La O O La La O O La O La O O O La La O O O La O La O O La La O O La O La O O O La La O O O La O La O O La La O O La O", "substrate_atoms": 135, "positions_from_the_learned_potential_A": [[-13.38, 1.1, 7.12], [-15.29, 0.0, 8.62], [-15.29, 2.21, 10.11], [-13.38, 1.1, 13.37], [-17.21, 9.93, 14.87], [-15.29, 2.21, 16.37], [-13.35, 1.05, 19.52], [-17.2, 9.91, 20.95], [-15.25, 2.19, 22.48], [-15.29, 4.42, 7.12], [-17.21, 3.31, 8.62], [-17.2, 5.52, 10.11], [-15.29, 4.42, 13.37], [-17.21, 3.31, 14.87], [-17.21, 5.52, 16.37], [-15.31, 4.41, 19.55], [-17.22, 3.31, 21.03], [-17.24, 5.5, 22.58], [-17.2, 7.73, 7.12], [-19.12, 6.63, 8.62], [-19.12, 8.83, 10.11], [-17.21, 7.73, 13.37], [-19.12, 6.62, 14.87], [-19.12, 8.83, 16.37], [-17.19, 7.7, 19.54], [-19.1, 6.62, 21.0], [-19.09, 8.85, 22.51], [-9.56, 1.1, 7.12], [-11.47, 0.0, 8.62], [-11.47, 2.21, 10.11], [-9.56, 1.1, 13.37], [-11.47, 0.0, 14.87], [-11.47, 2.21, 16.37], [-9.55, 1.1, 19.59], [-13.38, 9.91, 21.03], [-11.48, 2.17, 22.6], [-11.47, 4.42, 7.12], [-13.38, 3.31, 8.62], [-13.38, 5.52, 10.11], [-11.47, 4.42, 13.37], [-13.38, 3.31, 14.87], [-13.38, 5.52, 16.37], [-11.45, 4.37, 19.54], [-13.37, 3.25, 20.93], [-13.37, 5.47, 22.48], [-13.38, 7.73, 7.12], [-15.29, 6.63, 8.62], [-15.29, 8.83, 10.11], [-13.38, 7.73, 13.37], [-15.29, 6.62, 14.87], [-15.29, 8.83, 16.37], [-13.39, 7.71, 19.57], [-15.32, 6.61, 21.03], [-15.3, 8.79, 22.59], [-5.73, 1.1, 7.12], [-7.65, 0.0, 8.62], [-7.64, 2.21, 10.11], [-5.74, 1.1, 13.37], [-7.65, 0.0, 14.87], [-7.65, 2.21, 16.37], [-5.73, 1.12, 19.55], [-9.54, 9.93, 20.99], [-7.61, 2.18, 22.58], [-7.65, 4.42, 7.12], [-9.56, 3.31, 8.62], [-9.56, 5.52, 10.11], [-7.65, 4.42, 13.37], [-9.56, 3.31, 14.87], [-9.56, 5.52, 16.37], [-7.68, 4.4, 19.57], [-9.57, 3.3, 21.09], [-9.58, 5.51, 22.58], [-9.56, 7.73, 7.12], [-11.47, 6.63, 8.62], [-11.47, 8.83, 10.11], [-9.56, 7.73, 13.37], [-11.47, 6.62, 14.87], [-11.47, 8.83, 16.37], [-9.55, 7.72, 19.55], [-11.44, 6.59, 20.96], [-11.46, 8.8, 22.54], [-1.91, 1.1, 7.12], [-3.82, 0.0, 8.62], [-3.82, 2.21, 10.11], [-1.91, 1.1, 13.37], [-3.82, 0.0, 14.87], [-3.82, 2.21, 16.37], [-1.92, 1.08, 19.54], [-5.75, 9.91, 20.99], [-3.82, 2.24, 22.5], [-3.82, 4.42, 7.12], [-5.74, 3.31, 8.62], [-5.73, 5.52, 10.11], [-3.82, 4.42, 13.37], [-5.74, 3.31, 14.87], [-5.74, 5.52, 16.37], [-3.82, 4.43, 19.55], [-5.75, 3.34, 20.98], [-5.75, 5.51, 22.57], [-5.73, 7.73, 7.12], [-7.65, 6.63, 8.62], [-7.64, 8.83, 10.11], [-5.74, 7.73, 13.37], [-7.65, 6.62, 14.87], [-7.65, 8.83, 16.37], [-5.75, 7.7, 19.55], [-7.67, 6.61, 21.04], [-7.64, 8.83, 22.52], [-17.2, 1.1, 7.12], [-19.12, 0.0, 8.62], [-19.12, 2.21, 10.11], [-17.21, 1.1, 13.37], [0.0, 0.0, 14.87], [-19.12, 2.21, 16.37], [-17.21, 1.11, 19.54], [-19.12, 0.02, 21.0], [-19.14, 2.18, 22.55], [-19.12, 4.42, 7.12], [-1.91, 3.31, 8.62], [-1.91, 5.52, 10.11], [-19.12, 4.42, 13.37], [-1.91, 3.31, 14.87], [-1.91, 5.52, 16.37], [-19.11, 4.41, 19.55], [-1.89, 3.29, 20.96], [-1.93, 5.52, 22.53], [-1.91, 7.73, 7.12], [-3.82, 6.63, 8.62], [-3.82, 8.83, 10.11], [-1.91, 7.73, 13.37], [-3.82, 6.62, 14.87], [-3.82, 8.83, 16.37], [-1.91, 7.73, 19.57], [-3.85, 6.65, 21.0], [-3.84, 8.83, 22.57], [-4.26, 4.78, 43.28], [-9.29, 5.45, 43.2], [-7.04, 8.76, 43.27], [-6.27, 3.54, 43.07], [-5.52, 1.22, 43.04], [-2.11, 8.66, 43.12], [-7.6, 0.35, 42.82], [-3.46, 2.76, 42.87], [-2.46, 6.3, 43.01], [-9.16, 7.85, 42.92], [-3.7, 9.35, 41.67], [-7.55, 4.71, 41.56], [-5.28, 5.81, 41.49], [-19.58, 3.2, 41.34], [-19.84, 5.65, 41.36], [-5.89, 8.22, 41.32], [-9.5, 3.22, 41.23], [-4.62, 0.65, 40.99], [-2.38, 1.78, 41.05], [-8.06, 7.15, 40.99], [-2.56, 8.59, 39.47], [-7.74, 0.29, 39.46], [-6.57, 3.91, 39.47], [-2.17, 6.11, 39.33], [-4.43, 5.23, 39.3], [-9.7, 7.78, 39.28], [-3.56, 2.94, 39.24], [-4.76, 7.76, 39.16], [-0.94, 1.08, 39.13], [-5.74, 1.63, 39.1], [-8.17, 6.89, 37.65], [-9.17, 0.98, 37.57], [-20.32, 8.4, 37.56], [-4.33, 0.5, 37.47], [-7.61, 4.48, 37.35], [-2.36, 2.0, 37.36], [-19.5, 3.5, 37.25], [-5.42, 5.53, 37.16], [-6.05, 7.98, 37.15], [-7.05, 2.07, 37.06], [-9.5, 7.33, 35.6], [-3.75, 2.9, 35.56], [-1.82, 6.18, 35.54], [-1.14, 1.07, 35.44], [-2.19, 8.68, 35.39], [-5.52, 1.2, 35.4], [-4.46, 7.83, 35.34], [-8.68, 5.07, 35.24], [-7.5, 8.68, 35.23], [-4.06, 5.32, 35.18], [-7.13, 1.89, 33.73], [-2.28, 2.25, 33.65], [-10.54, 8.32, 33.65], [-5.77, 5.71, 33.52], [-5.94, 8.21, 33.43], [-19.8, 5.72, 33.43], [-4.2, 0.77, 33.34], [-20.46, 8.09, 33.22], [-7.69, 4.23, 33.21], [-2.84, 4.58, 33.13], [-5.91, 1.16, 31.68], [-4.37, 7.73, 31.63], [-1.29, 1.41, 31.63], [-7.41, 8.58, 31.52], [-9.69, 7.73, 31.48], [-4.45, 5.28, 31.46], [-8.83, 5.41, 31.43], [-8.14, 0.29, 31.32], [-6.22, 3.58, 31.3], [-2.38, 9.08, 31.26], [-2.91, 4.41, 29.85], [-5.82, 8.44, 29.7], [-4.53, 0.96, 29.77], [-9.6, 2.97, 29.63], [-2.35, 1.98, 29.51], [-7.62, 4.49, 29.51], [-5.65, 5.99, 29.48], [-10.67, 8.03, 29.35], [-19.95, 5.49, 29.34], [-3.69, 9.53, 29.27], [-4.3, 4.89, 27.75], [-8.99, 5.39, 27.7], [-7.14, 8.71, 27.75], [-6.38, 3.61, 27.64], [-5.58, 1.27, 27.55], [-2.14, 8.65, 27.46], [-7.89, 0.42, 27.43], [-3.46, 2.56, 27.44], [-2.2, 6.15, 27.36], [-9.43, 7.8, 27.23], [-3.85, 9.55, 26.16], [-7.55, 4.85, 25.85], [-5.42, 6.04, 26.13], [-0.8, 3.33, 25.93], [-9.32, 0.78, 25.7], [-6.07, 8.25, 25.7], [-9.14, 3.06, 25.8], [-4.63, 0.68, 25.57], [-2.5, 1.67, 25.55], [-8.05, 7.06, 25.48], [-14.78, 9.75, 43.28], [-17.9, 0.48, 43.2], [-15.64, 3.79, 43.27], [-16.78, 8.51, 43.07], [-16.04, 6.19, 43.04], [-10.72, 3.69, 43.12], [-18.12, 5.31, 42.82], [-13.98, 7.73, 42.87], [-11.06, 1.33, 43.01], [-17.77, 2.88, 42.92], [-12.31, 4.38, 41.67], [-18.06, 9.68, 41.56], [-13.88, 0.84, 41.49], [-10.98, 8.16, 41.34], [-9.32, 0.69, 41.36], [-14.5, 3.25, 41.32], [-20.02, 8.19, 41.23], [-15.13, 5.62, 40.99], [-12.9, 6.74, 41.05], [-16.66, 2.18, 40.99], [-11.16, 3.62, 39.47], [-18.26, 5.26, 39.46], [-17.08, 8.88, 39.47], [-10.77, 1.14, 39.33], [-13.03, 0.27, 39.3], [-18.31, 2.82, 39.28], [-14.08, 7.91, 39.24], [-13.36, 2.79, 39.16], [-11.46, 6.05, 39.13], [-16.26, 6.6, 39.1], [-16.77, 1.92, 37.65], [-19.69, 5.95, 37.57], [-9.8, 3.43, 37.56], [-14.84, 5.46, 37.47], [-18.12, 9.45, 37.35], [-12.87, 6.97, 37.36], [-10.89, 8.47, 37.25], [-14.02, 0.56, 37.16], [-14.65, 3.01, 37.15], [-17.57, 7.04, 37.06], [-18.1, 2.36, 35.6], [-14.26, 7.87, 35.56], [-10.42, 1.21, 35.54], [-11.65, 6.03, 35.44], [-10.79, 3.71, 35.39], [-16.03, 6.17, 35.4], [-13.06, 2.86, 35.34], [-17.28, 0.1, 35.24], [-16.1, 3.71, 35.23], [-12.66, 0.36, 35.18], [-17.64, 6.86, 33.73], [-12.79, 7.22, 33.65], [-19.14, 3.35, 33.65], [-14.38, 0.74, 33.52], [-14.54, 3.24, 33.43], [-9.28, 0.75, 33.43], [-14.72, 5.74, 33.34], [-9.94, 3.13, 33.22], [-18.2, 9.2, 33.21], [-13.36, 9.55, 33.13], [-16.42, 6.12, 31.68], [-12.98, 2.76, 31.63], [-11.8, 6.38, 31.63], [-16.02, 3.61, 31.52], [-18.29, 2.76, 31.48], [-13.05, 0.31, 31.46], [-17.43, 0.44, 31.43], [-18.66, 5.26, 31.32], [-16.74, 8.55, 31.3], [-10.98, 4.11, 31.26], [-13.41, 9.4, 29.84], [-14.41, 3.48, 29.71], [-15.04, 5.93, 29.78], [-20.11, 7.93, 29.64], [-12.86, 6.96, 29.51], [-18.14, 9.46, 29.51], [-14.26, 1.03, 29.48], [-19.29, 3.05, 29.36], [-9.42, 0.53, 29.32], [-12.29, 4.56, 29.26], [-14.82, 9.88, 27.75], [-17.59, 0.42, 27.71], [-15.75, 3.74, 27.77], [-16.9, 8.59, 27.65], [-16.1, 6.25, 27.58], [-10.75, 3.71, 27.45], [-18.39, 5.37, 27.49], [-13.99, 7.55, 27.47], [-10.81, 1.2, 27.34], [-18.03, 2.83, 27.25], [-12.47, 4.62, 26.15], [-18.07, 9.83, 25.86], [-14.03, 1.08, 26.12], [-11.35, 8.28, 25.97], [-19.8, 5.74, 25.74], [-14.68, 3.31, 25.73], [-19.64, 8.02, 25.81], [-15.17, 5.67, 25.59], [-13.05, 6.68, 25.56], [-16.67, 2.11, 25.5]], "relaxed_positions_A": [[-13.38, 1.1, 7.12], [-15.29, 0.0, 8.62], [-15.29, 2.21, 10.11], [-13.38, 1.1, 13.37], [-17.21, 9.93, 14.87], [-15.29, 2.21, 16.37], [-13.36, 1.05, 19.56], [-17.21, 9.91, 21.05], [-15.26, 2.19, 22.53], [-15.29, 4.42, 7.12], [-17.21, 3.31, 8.62], [-17.2, 5.52, 10.11], [-15.29, 4.42, 13.37], [-17.21, 3.31, 14.87], [-17.21, 5.52, 16.37], [-15.32, 4.41, 19.6], [-17.22, 3.3, 21.14], [-17.23, 5.51, 22.64], [-17.2, 7.73, 7.12], [-19.12, 6.63, 8.62], [-19.12, 8.83, 10.11], [-17.21, 7.73, 13.37], [-19.12, 6.62, 14.87], [-19.12, 8.83, 16.37], [-17.2, 7.7, 19.58], [-19.1, 6.61, 21.1], [-19.1, 8.84, 22.57], [-9.56, 1.1, 7.12], [-11.47, 0.0, 8.62], [-11.47, 2.21, 10.11], [-9.56, 1.1, 13.37], [-11.47, 0.0, 14.87], [-11.47, 2.21, 16.37], [-9.56, 1.11, 19.62], [-13.38, 9.92, 21.1], [-11.49, 2.17, 22.63], [-11.47, 4.42, 7.12], [-13.38, 3.31, 8.62], [-13.38, 5.52, 10.11], [-11.47, 4.42, 13.37], [-13.38, 3.31, 14.87], [-13.38, 5.52, 16.37], [-11.45, 4.37, 19.58], [-13.37, 3.25, 21.01], [-13.37, 5.46, 22.52], [-13.38, 7.73, 7.12], [-15.29, 6.63, 8.62], [-15.29, 8.83, 10.11], [-13.38, 7.73, 13.37], [-15.29, 6.62, 14.87], [-15.29, 8.83, 16.37], [-13.39, 7.71, 19.6], [-15.32, 6.61, 21.11], [-15.29, 8.8, 22.62], [-5.73, 1.1, 7.12], [-7.65, 0.0, 8.62], [-7.64, 2.21, 10.11], [-5.74, 1.1, 13.37], [-7.65, 0.0, 14.87], [-7.65, 2.21, 16.37], [-5.74, 1.12, 19.58], [-9.55, 9.93, 21.07], [-7.62, 2.19, 22.63], [-7.65, 4.42, 7.12], [-9.56, 3.31, 8.62], [-9.56, 5.52, 10.11], [-7.65, 4.42, 13.37], [-9.56, 3.31, 14.87], [-9.56, 5.52, 16.37], [-7.68, 4.42, 19.63], [-9.57, 3.3, 21.18], [-9.6, 5.51, 22.64], [-9.56, 7.73, 7.12], [-11.47, 6.63, 8.62], [-11.47, 8.83, 10.11], [-9.56, 7.73, 13.37], [-11.47, 6.62, 14.87], [-11.47, 8.83, 16.37], [-9.55, 7.72, 19.59], [-11.45, 6.59, 21.05], [-11.47, 8.81, 22.58], [-1.91, 1.1, 7.12], [-3.82, 0.0, 8.62], [-3.82, 2.21, 10.11], [-1.91, 1.1, 13.37], [-3.82, 0.0, 14.87], [-3.82, 2.21, 16.37], [-1.92, 1.07, 19.58], [-5.76, 9.9, 21.08], [-3.83, 2.23, 22.54], [-3.82, 4.42, 7.12], [-5.74, 3.31, 8.62], [-5.73, 5.52, 10.11], [-3.82, 4.42, 13.37], [-5.74, 3.31, 14.87], [-5.74, 5.52, 16.37], [-3.82, 4.43, 19.59], [-5.76, 3.33, 21.06], [-5.75, 5.5, 22.62], [-5.73, 7.73, 7.12], [-7.65, 6.63, 8.62], [-7.64, 8.83, 10.11], [-5.74, 7.73, 13.37], [-7.65, 6.62, 14.87], [-7.65, 8.83, 16.37], [-5.77, 7.7, 19.59], [-7.68, 6.62, 21.17], [-7.66, 8.85, 22.59], [-17.2, 1.1, 7.12], [-19.12, 0.0, 8.62], [-19.12, 2.21, 10.11], [-17.21, 1.1, 13.37], [0.0, 0.0, 14.87], [-19.12, 2.21, 16.37], [-17.21, 1.11, 19.59], [-19.12, 0.02, 21.11], [-19.14, 2.19, 22.62], [-19.12, 4.42, 7.12], [-1.91, 3.31, 8.62], [-1.91, 5.52, 10.11], [-19.12, 4.42, 13.37], [-1.91, 3.31, 14.87], [-1.91, 5.52, 16.37], [-19.12, 4.41, 19.59], [-1.89, 3.28, 21.05], [-1.94, 5.51, 22.58], [-1.91, 7.73, 7.12], [-3.82, 6.63, 8.62], [-3.82, 8.83, 10.11], [-1.91, 7.73, 13.37], [-3.82, 6.62, 14.87], [-3.82, 8.83, 16.37], [-1.91, 7.73, 19.62], [-3.86, 6.64, 21.08], [-3.85, 8.82, 22.62], [-4.27, 4.79, 43.34], [-9.3, 5.46, 43.26], [-7.05, 8.77, 43.33], [-6.28, 3.55, 43.12], [-5.53, 1.23, 43.1], [-2.12, 8.66, 43.17], [-7.61, 0.35, 42.88], [-3.47, 2.77, 42.92], [-2.46, 6.31, 43.07], [-9.17, 7.86, 42.97], [-3.71, 9.36, 41.72], [-7.55, 4.72, 41.61], [-5.28, 5.81, 41.55], [-19.59, 3.2, 41.39], [-19.84, 5.66, 41.41], [-5.9, 8.22, 41.37], [-9.51, 3.23, 41.29], [-4.62, 0.66, 41.04], [-2.39, 1.79, 41.1], [-8.06, 7.16, 41.04], [-2.57, 8.6, 39.53], [-7.75, 0.3, 39.51], [-6.58, 3.92, 39.53], [-2.18, 6.12, 39.38], [-4.44, 5.24, 39.35], [-9.71, 7.79, 39.33], [-3.57, 2.95, 39.3], [-4.77, 7.76, 39.22], [-0.95, 1.09, 39.19], [-5.75, 1.64, 39.15], [-8.18, 6.9, 37.71], [-9.18, 0.99, 37.62], [-20.33, 8.41, 37.61], [-4.34, 0.5, 37.52], [-7.62, 4.49, 37.41], [-2.36, 2.01, 37.41], [-19.5, 3.51, 37.3], [-5.42, 5.54, 37.21], [-6.05, 7.99, 37.2], [-7.06, 2.08, 37.12], [-9.51, 7.34, 35.66], [-3.75, 2.91, 35.62], [-1.83, 6.19, 35.6], [-1.15, 1.07, 35.49], [-2.2, 8.69, 35.44], [-5.52, 1.21, 35.46], [-4.47, 7.84, 35.4], [-8.69, 5.08, 35.29], [-7.51, 8.69, 35.29], [-4.07, 5.33, 35.23], [-7.13, 1.9, 33.79], [-2.29, 2.26, 33.71], [-10.55, 8.32, 33.7], [-5.78, 5.72, 33.58], [-5.95, 8.22, 33.49], [-19.81, 5.73, 33.49], [-4.21, 0.78, 33.4], [-20.46, 8.1, 33.27], [-7.69, 4.24, 33.27], [-2.85, 4.59, 33.19], [-5.92, 1.16, 31.74], [-4.38, 7.74, 31.68], [-1.29, 1.42, 31.68], [-7.42, 8.59, 31.58], [-9.69, 7.74, 31.53], [-4.46, 5.29, 31.52], [-8.84, 5.42, 31.48], [-8.15, 0.3, 31.38], [-6.23, 3.59, 31.36], [-2.39, 9.09, 31.32], [-2.9, 4.43, 29.86], [-5.82, 8.45, 29.77], [-4.56, 0.96, 29.77], [-9.6, 2.99, 29.64], [-2.35, 1.99, 29.58], [-7.63, 4.49, 29.57], [-5.65, 6.0, 29.48], [-10.67, 8.02, 29.35], [-19.94, 5.49, 29.39], [-3.7, 9.53, 29.29], [-4.3, 4.89, 27.8], [-8.99, 5.39, 27.7], [-7.13, 8.7, 27.75], [-6.39, 3.6, 27.68], [-5.56, 1.27, 27.58], [-2.14, 8.66, 27.51], [-7.87, 0.4, 27.46], [-3.46, 2.57, 27.46], [-2.22, 6.19, 27.39], [-9.4, 7.81, 27.24], [-3.85, 9.53, 26.12], [-7.54, 4.84, 25.92], [-5.39, 5.99, 26.07], [-0.78, 3.34, 25.85], [-9.31, 0.78, 25.76], [-6.03, 8.24, 25.77], [-9.15, 3.07, 25.73], [-4.62, 0.68, 25.53], [-2.51, 1.69, 25.6], [-8.02, 7.07, 25.45], [-14.78, 9.76, 43.34], [-17.91, 0.49, 43.26], [-15.65, 3.8, 43.33], [-16.79, 8.52, 43.12], [-16.05, 6.2, 43.1], [-10.72, 3.7, 43.17], [-18.13, 5.32, 42.88], [-13.99, 7.73, 42.92], [-11.07, 1.34, 43.07], [-17.77, 2.89, 42.97], [-12.32, 4.39, 41.72], [-18.07, 9.68, 41.61], [-13.89, 0.85, 41.55], [-10.98, 8.17, 41.39], [-9.33, 0.69, 41.41], [-14.5, 3.26, 41.37], [-20.02, 8.2, 41.29], [-15.14, 5.63, 41.04], [-12.9, 6.75, 41.1], [-16.67, 2.19, 41.04], [-11.17, 3.63, 39.53], [-18.27, 5.27, 39.51], [-17.09, 8.89, 39.53], [-10.78, 1.15, 39.38], [-13.04, 0.28, 39.35], [-18.31, 2.83, 39.33], [-14.09, 7.92, 39.3], [-13.37, 2.8, 39.22], [-11.47, 6.06, 39.19], [-16.27, 6.61, 39.15], [-16.78, 1.93, 37.71], [-19.7, 5.96, 37.62], [-9.81, 3.44, 37.61], [-14.85, 5.47, 37.52], [-18.13, 9.45, 37.41], [-12.88, 6.97, 37.41], [-10.9, 8.47, 37.3], [-14.03, 0.57, 37.21], [-14.66, 3.02, 37.2], [-17.57, 7.05, 37.12], [-18.11, 2.37, 35.66], [-14.27, 7.88, 35.62], [-10.43, 1.22, 35.6], [-11.66, 6.04, 35.49], [-10.8, 3.72, 35.44], [-16.04, 6.17, 35.46], [-13.07, 2.87, 35.4], [-17.29, 0.11, 35.29], [-16.11, 3.72, 35.29], [-12.67, 0.36, 35.23], [-17.65, 6.87, 33.79], [-12.8, 7.23, 33.71], [-19.15, 3.36, 33.7], [-14.38, 0.75, 33.58], [-14.55, 3.25, 33.49], [-9.29, 0.76, 33.49], [-14.72, 5.74, 33.4], [-9.95, 3.13, 33.27], [-18.21, 9.2, 33.27], [-13.36, 9.56, 33.19], [-16.43, 6.13, 31.74], [-12.98, 2.77, 31.68], [-11.81, 6.39, 31.68], [-16.02, 3.62, 31.58], [-18.3, 2.77, 31.53], [-13.06, 0.32, 31.52], [-17.44, 0.45, 31.48], [-18.66, 5.27, 31.38], [-16.74, 8.56, 31.36], [-10.99, 4.12, 31.32], [-13.41, 9.42, 29.86], [-14.43, 3.49, 29.77], [-15.06, 5.93, 29.78], [-20.11, 7.95, 29.65], [-12.86, 6.97, 29.58], [-18.14, 9.47, 29.58], [-14.25, 1.04, 29.48], [-19.28, 3.05, 29.36], [-9.42, 0.53, 29.37], [-12.3, 4.57, 29.28], [-14.81, 9.88, 27.79], [-17.59, 0.43, 27.71], [-15.74, 3.74, 27.77], [-16.9, 8.58, 27.68], [-16.09, 6.25, 27.6], [-10.75, 3.7, 27.5], [-18.38, 5.36, 27.5], [-13.99, 7.55, 27.48], [-10.82, 1.23, 27.37], [-18.01, 2.85, 27.25], [-12.46, 4.59, 26.1], [-18.06, 9.82, 25.93], [-14.01, 1.03, 26.05], [-11.3, 8.29, 25.89], [-19.82, 5.74, 25.79], [-14.65, 3.29, 25.78], [-19.65, 8.03, 25.76], [-15.16, 5.67, 25.54], [-13.04, 6.68, 25.61], [-16.65, 2.12, 25.47]], "largest_force_eV_per_A": 0.053}, "run_times": ["structure search with the learned potential PET-MAD and D3 (335 atoms): 658 s on 16 vCPUs (AMD EPYC).", "r²SCAN+rVV10 potentials and edges of a bulk crystal in our DFT code, 2 runs (3 to 40 atoms): 4 to 14 s each on 16 vCPUs (AMD EPYC).", "HSE06 band edges of a bulk crystal in our DFT code (3 atoms): 5 s on 16 vCPUs (AMD EPYC).", "HSE06 band edges of a bulk crystal in our DFT code (40 atoms): 18 s on 60 vCPUs (AMD EPYC).", "r²SCAN+rVV10 relaxation of a slab in our DFT code, 3 runs (335 atoms): 1,704 to 3,721 s each on 60 vCPUs (Intel Xeon).", "r²SCAN+rVV10 single point of a slab in our DFT code, 2 runs (335 atoms): 442 to 507 s each on 60 vCPUs (Intel Xeon).", "r²SCAN+rVV10 relaxation of a slab in our DFT code, 3 runs (135 to 200 atoms): 110 to 714 s each on 16 vCPUs (Intel Xeon).", "r²SCAN+rVV10 single point of a slab in our DFT code, 3 runs (135 to 200 atoms): 96 to 393 s each on 16 vCPUs (Intel Xeon)."]}